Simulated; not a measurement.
{"subject": "Diffusion of Nb in place of Ni, with one Ni vacancy, along the Σ3 (111)[1-10] symmetric tilt boundary of NiAl (CsCl type)", "series": ["Vacancies, alone or with a guest, diffusing along the Σ3 (111)[1-10] symmetric tilt boundary of NiAl (CsCl type), in which the moving element changes", "Diffusion of Nb in place of Ni, with one Ni vacancy, along grain boundaries of NiAl (CsCl type), in which the boundary changes"], "method": "Plane-wave PAW r²SCAN, at a cutoff of 480 eV, with no spin–orbit coupling, zero-point energy, tunnelling or entropy. The periodic cell has 128 sites and one defect, 8.1 Å from its images. Its size is fixed, as are the atoms at its second boundary, 13.6 Å away. The perfect crystal's cell has 128 sites, and meshes that are about as dense. A learned potential proposed the defect's forms and the hops between them, some of several atoms at once, within about 4.5 Å of the boundary. An optimiser of ours then relaxed on r²SCAN's forces the forms that might be lowest, and the forms and saddles of the lowest routes, aiming at 0.03 eV/Å, on 6 k-points and with a Gaussian smearing of 0.25 eV. Those runs had no spin. It passed by those of the host's hops that the potential, corrected by the case's DFT results, put about 0.3 eV or more under their route's top. Hops in which atoms pass from site to site in a ring round the cell, or that take an antisite about half its width from the rest of the defect, were left out. Each relaxed hop was traced from end to end, in steps that move no atom by more than about 1 Å, so a short one may have no points but its ends and its top. No frequencies were calculated. Each energy is a single point on 35 k-points, with a search for lower electronic states, extrapolated from a smearing of 0.15 eV. There the program solves a few k-points and interpolates to the rest, and the search's trials take a coarser mesh. The other methods are such single points on r²SCAN's deciding structures, on 35 k-points, scaled to their own volume of NiAl: PBEsol (360 eV, lengths × 0.9993) and RPBE (360 eV, lengths × 1.0186). Lengths, charges and moments are r²SCAN's. A route is a chain of hops that carries Nb on without end, at least partly along the named direction, and its migration barrier is its highest point over that defect's lowest form. A guest and its vacancy or extra atom travel together, within about half the cell's width, so routes on which they part are left out. Of the host's atoms only Ni was sent from site to site, so forms and routes with antisites weren't sought, though any that turned up count. They could raise or lower the barrier. Each migration barrier counts from the lowest state in its own cell, so where the boundary binds the mover it can have a higher one than the crystal and still carry more.", "known_errors": "In random cases without a gap, a second search, twice as hard and on another potential, changed the easiest direction's value by 0.03 eV on average (2% of the mean value), and by over 0.1 eV in 4 of 32, and the other direction's by 0.02 eV on average (1% of the mean value), and by over 0.1 eV in 3 of 32. In tests, mostly of metals' grain boundaries, a new search in a cell of about twice the area changed the easiest direction's value by 0.15 eV on average (8% of the mean value), and by over 0.1 eV in 7 of 12, and the other direction's by 0.13 eV on average (6% of the mean value), and by over 0.1 eV in 3 of 11. One ordered boundary or interface at 0 K isn't a real one, which is more disordered and has many routes. ", "lab_check": "Too few measurements could be compared to pass or fail our migration barriers in conducting compounds. The mean error of r²SCAN was 1.56 eV for 3 loosely measured activation energies of guests in films of TiN (205% of their size, with all of ours too high). Such measurements disagree widely, and a film may have open gaps between its grains.", "clean_boundary": {"method": "r²SCAN", "crystal": "CsCl type", "sigma": 3, "disorientation_deg": 60.0, "energy_J_m2": 0.834, "excess_volume_A": 0.34, "roomiest_hole_radius_A": 1.94, "roomiest_hole_radius_in_the_bulk_A": 1.6, "repeat_in_coincidence_cells": 1, "found_by": "A search of 665 trials on interatomic potentials, ranked by the learned PET-MAD, varied the grains' slide, the boundary's number of atoms and its repeat, at the crystal's composition. r²SCAN relaxed the lowest candidates, and this is the lowest of those that ended soundly, or the simplest that ties with it."}, "doubts": ["At the boundary a lone Ni vacancy's lowest route passes through antisites in r²SCAN. Those weren't sought systematically beside the guest, so the guest's barrier may be too high, and its values don't compare with that vacancy's.", "Some of these results are doubtful; see the notes after them."], "in_the_perfect_crystal": [{"defect": "Nb in place of Ni, with one Ni vacancy", "searched": {"PET-MAD": {"starts": 20, "forms": 4, "paths": 9}, "r²SCAN": {"forms": 2, "paths": 2}}, "forms": [{"form": "A", "Nb": {"neighbours_A": {"Al": [2.6, 2.6, 2.6, 2.61, 2.61, 2.61, 2.62, 2.62], "Ni": [2.87, 2.87, 2.87, 2.88, 2.9, 2.91]}, "next_atom_beyond_those_A": 4.04, "Voronoi_volume_A3": 13.2, "from_the_nearest_Ni_site_A": 0.03, "Bader_charge_e": -1.07}, "emptiest_Ni_site_before_it_was_emptied": {"neighbours_A": {"Al": [2.48, 2.48, 2.48, 2.48, 2.48, 2.48, 2.48, 2.48], "Ni": [2.86, 2.86, 2.86, 2.86, 2.86, 2.86]}, "next_atom_beyond_those_A": 4.05, "Voronoi_volume_A3": 11.7}, "nearest_atom_to_that_site_now_A": 2.35, "Nb_to_that_A": 4.02, "over_the_lowest_form_eV": {"r²SCAN": 0.0}}, {"form": "B", "Nb": {"neighbours_A": {"Al": [2.59, 2.59, 2.59, 2.59, 2.6, 2.6, 2.61, 2.61], "Ni": [2.83, 2.87, 2.87, 2.87, 2.88]}, "next_atom_beyond_those_A": 4.04, "Voronoi_volume_A3": 13.3, "from_the_nearest_Ni_site_A": 0.07, "Bader_charge_e": -1.52}, "emptiest_Ni_site_before_it_was_emptied": {"neighbours_A": {"Al": [2.48, 2.48, 2.48, 2.48, 2.48, 2.48, 2.48, 2.48], "Ni": [2.86, 2.86, 2.86, 2.86, 2.86, 2.86]}, "next_atom_beyond_those_A": 4.05, "Voronoi_volume_A3": 11.7}, "nearest_atom_to_that_site_now_A": 2.44, "Nb_to_that_A": 2.93, "over_the_lowest_form_eV": {"r²SCAN": 0.5}}], "main_hops": [{"hop": 1, "between_forms": ["B", "B"], "atoms_that_move_A": [["Nb", 2.99]], "Nb_at_the_top": {"neighbours_A": {"Al": [2.47, 2.47, 2.47, 2.47]}, "next_atom_beyond_those_A": 3.17, "Voronoi_volume_A3": 16.9, "moment_muB": 0.26}, "top_over_its_two_ends_eV": {"r²SCAN": [1.01, 1.01]}, "top_over_the_lowest_form_eV": {"r²SCAN": 1.51}}, {"hop": 2, "between_forms": ["A", "B"], "atoms_that_move_A": [["Ni", 2.98]], "Ni_at_the_top": {"neighbours_A": {"Al": [2.2, 2.24, 2.3, 2.34]}, "next_atom_beyond_those_A": 2.89, "Voronoi_volume_A3": 15.5}, "top_over_its_two_ends_eV": {"r²SCAN": [2.75, 2.25]}, "top_over_the_lowest_form_eV": {"r²SCAN": 2.75}}], "lowest_route_in_any_direction": {"hops_in_a_repeat": 5, "repeat_A": 2.86, "highest_hop": 2, "migration_barrier_eV": {"r²SCAN": 2.75, "PBEsol": 2.62, "RPBE": 2.35}}}], "at_the_boundary": [{"defect": "Nb in place of Ni, with one Ni vacancy", "searched": {"PET-MAD": {"starts": 52, "forms": 39, "paths": 114}, "r²SCAN": {"forms": 8, "paths": 5, "further_tops_looked_at": 4}}, "forms": [{"form": "A", "Nb": {"height_A": 1.3, "neighbours_A": {"Ni": [2.54, 2.55, 2.59, 2.6, 2.85, 2.93], "Al": [2.8, 2.8, 2.84, 2.97, 2.97, 3.0]}, "next_atom_beyond_those_A": 3.34, "Voronoi_volume_A3": 15.1, "from_the_nearest_Ni_site_A": 2.12, "Bader_charge_e": 0.95}, "antisites": ["Al on Ni, 4.9 Å from the empty site", "Nb on Al, 2.4 Å from the empty site"], "element_of_the_empty_site": "Ni", "emptiest_Ni_site_before_it_was_emptied": {"height_A": 2.58, "neighbours_A": {"Al": [2.48, 2.48, 2.48, 2.52, 2.52, 2.52, 2.53, 2.58], "Ni": [2.72, 2.72, 2.72, 2.9, 2.9, 2.9]}, "next_atom_beyond_those_A": 4.05, "Voronoi_volume_A3": 11.9}, "nearest_atom_to_that_site_now_A": 0.17, "Nb_to_that_A": 2.87, "host_atoms_well_off_their_sites": 1, "over_the_lowest_form_eV": {"r²SCAN": 0.0}}, {"form": "B", "Nb": {"height_A": 1.55, "neighbours_A": {"Ni": [2.36, 2.42, 2.49, 2.62, 2.71], "Al": [2.65, 2.88, 2.93, 2.97, 2.98]}, "next_atom_beyond_those_A": 3.01, "Voronoi_volume_A3": 15.0, "from_the_nearest_Ni_site_A": 2.31, "Bader_charge_e": 0.91}, "antisites": ["Al on Ni, 4.0 Å from the empty site", "Nb on Al, 2.5 Å from the empty site"], "element_of_the_empty_site": "Ni", "emptiest_Ni_site_before_it_was_emptied": {"height_A": 2.58, "neighbours_A": {"Al": [2.48, 2.48, 2.48, 2.52, 2.52, 2.52, 2.53, 2.58], "Ni": [2.72, 2.72, 2.72, 2.9, 2.9, 2.9]}, "next_atom_beyond_those_A": 4.05, "Voronoi_volume_A3": 11.9}, "nearest_atom_to_that_site_now_A": 0.07, "Nb_to_that_A": 2.6, "host_atoms_well_off_their_sites": 1, "over_the_lowest_form_eV": {"r²SCAN": 0.96}}, {"form": "C", "Nb": {"height_A": 0.03, "neighbours_A": {"Al": [2.43, 2.43, 2.63, 2.66, 2.66], "Ni": [2.57, 2.58, 2.58, 2.59, 2.59, 2.68]}, "next_atom_beyond_those_A": 3.43, "Voronoi_volume_A3": 12.5, "from_the_nearest_Ni_site_A": 2.57}, "emptiest_Ni_site_before_it_was_emptied": {"height_A": 2.58, "neighbours_A": {"Al": [2.48, 2.48, 2.48, 2.52, 2.52, 2.52, 2.53, 2.58], "Ni": [2.72, 2.72, 2.72, 2.9, 2.9, 2.9]}, "next_atom_beyond_those_A": 4.05, "Voronoi_volume_A3": 11.9}, "nearest_atom_to_that_site_now_A": 2.27, "Nb_to_that_A": 3.52, "over_the_lowest_form_eV": {"r²SCAN": 2.67}}], "main_hops": [{"hop": 1, "between_forms": ["B", "C"], "atoms_that_move_A": [["Al", 2.32], ["Nb", 1.59]], "Nb_at_the_top": {"height_A": 0.13, "neighbours_A": {"Al": [2.46, 2.48, 2.62, 2.64, 2.71], "Ni": [2.5, 2.61, 2.65, 2.65, 2.65, 2.66]}, "next_atom_beyond_those_A": 3.13, "Voronoi_volume_A3": 12.9, "Bader_charge_e": -0.1}, "top_over_its_two_ends_eV": {"r²SCAN": [1.8, 0.09]}, "top_over_the_lowest_form_eV": {"r²SCAN": 2.76}}], "lowest_route_along_[1-10]": {"hops_in_a_repeat": 10, "repeat_A": {"[1-10]": 2.02, "[11-2]": 3.51}, "highest_hop": 1, "migration_barrier_eV": {"r²SCAN": 2.76, "PBEsol": 2.6, "RPBE": 2.27}}, "lowest_route_along_[11-2]": {"hops_in_a_repeat": 10, "repeat_A": {"[1-10]": 2.02, "[11-2]": 3.51}, "highest_hop": 1, "migration_barrier_eV": {"r²SCAN": 2.76, "PBEsol": 2.6, "RPBE": 2.27}}}], "result": {"in the perfect crystal": {"migration_barrier_eV": {"r²SCAN": 2.75, "PBEsol": 2.62, "RPBE": 2.35}}, "along [1-10]": {"migration_barrier_eV": {"r²SCAN": 2.76, "PBEsol": 2.6, "RPBE": 2.27}}, "along [11-2]": {"migration_barrier_eV": {"r²SCAN": 2.76, "PBEsol": 2.6, "RPBE": 2.27}}, "segregation_energy_eV_negative_if_bound": {"r²SCAN": -1.47, "PBEsol": -1.28, "RPBE": -1.12}, "easiest_top_over_the_lowest_state_in_the_perfect_crystal_eV": {"r²SCAN": 1.29, "PBEsol": 1.33, "RPBE": 1.16}, "easiest_direction_less_the_perfect_crystal_eV": {"r²SCAN": 0.01, "PBEsol": -0.01, "RPBE": -0.08}, "agreement": "In RPBE the migration barrier is lower along the boundary. In r²SCAN and PBEsol the difference is within 0.05 eV of zero. They span 0.09 eV, or 112% of the largest.", "with_the_segregation_energy_counted": {"about": "That difference plus the segregation energy is the change in the activation energy of the flux that this defect carries, while it's dilute and in equilibrium with the perfect crystal. A strongly bound one soon fills its sites, and then gains less. Another defect may carry more.", "easiest_direction_less_the_perfect_crystal_eV": {"r²SCAN": -1.45, "PBEsol": -1.29, "RPBE": -1.2}, "agreement": "The methods agree on the sign. In r²SCAN, PBEsol and RPBE that flux has a lower activation energy along the boundary. They span 0.25 eV, or 17% of the largest."}, "log10_rates": {"about": "The common logarithm of (kT/h) exp(−E/kT), per second, with that migration barrier as E. The prefactor is assumed, and entropies and correlation are left out, so it may be off by a few powers of ten. It's for a defect that is already there.", "at_100_C": {"easiest direction": {"r²SCAN": -24.4, "PBEsol": -22.2, "RPBE": -17.8, "spread": 6.6}, "perfect crystal": {"r²SCAN": -24.3, "PBEsol": -22.5, "RPBE": -18.8, "spread": 5.5}}, "at_400_C": {"easiest direction": {"r²SCAN": -7.5, "PBEsol": -6.3, "RPBE": -3.8, "spread": 3.7}, "perfect crystal": {"r²SCAN": -7.4, "PBEsol": -6.5, "RPBE": -4.4, "spread": 3.0}}}}, "structures": {"of": "Nb in place of Ni, with one Ni vacancy, at the boundary, relaxed in r²SCAN", "cell_A": [[8.0999, 0.0, 0.0], [4.05, 7.0148, 0.0], [0.0, 0.0, 27.1272]], "boundary_at_z_A": 13.56, "symbols": "Al Al Al Al Al Al Al Al Al Al Al Al Ni Ni Ni Ni Ni Ni Ni Ni Al Al Al Al Al Al Al Al Al Al Al Al Al Al Al Al Al Al Al Al Al Al Al Al Al Al Al Al Al Al Al Al Al Al Al Al Al Al Al Al Al Al Al Al Al Al Al Al Al Al Al Al Ni Ni Ni Ni Ni Ni Ni Ni Ni Ni Ni Ni Ni Ni Ni Ni Ni Ni Ni Ni Ni Ni Ni Ni Ni Ni Ni Ni Ni Ni Ni Ni Ni Ni Ni Ni Ni Ni Ni Ni Ni Ni Ni Ni Ni Ni Ni Ni Ni Ni Ni Ni Ni Ni Nb", "lowest_form_A": [[1.01, 0.58, 0.0], [3.04, 1.75, 1.76], [3.04, 1.75, 25.37], [3.04, 4.09, 0.0], [5.06, 5.26, 1.76], [5.06, 5.26, 25.37], [5.06, 0.58, 0.0], [7.09, 1.75, 1.76], [7.09, 1.75, 25.37], [7.09, 4.09, 0.0], [9.11, 5.26, 1.76], [9.11, 5.26, 25.37], [5.06, 2.92, 1.18], [5.06, 2.92, 25.95], [7.09, 6.43, 1.18], [7.09, 6.43, 25.95], [9.11, 2.92, 1.18], [9.11, 2.92, 25.95], [11.14, 6.43, 1.18], [11.14, 6.43, 25.95], [5.06, 2.93, 3.53], [1.01, 0.59, 5.12], [3.04, 1.76, 6.82], [5.05, 2.93, 8.44], [0.96, 0.62, 10.12], [2.64, 1.58, 12.13], [5.05, 2.94, 13.71], [3.01, 1.72, 15.26], [1.03, 0.58, 16.94], [5.08, 2.92, 18.66], [3.05, 1.75, 20.33], [1.02, 0.58, 22.0], [5.07, 2.92, 23.59], [7.08, 6.43, 3.54], [3.04, 4.1, 5.11], [5.06, 5.27, 6.82], [7.05, 6.46, 8.47], [2.96, 4.14, 9.98], [5.02, 5.71, 12.13], [7.28, 6.33, 13.61], [5.08, 5.31, 15.26], [3.05, 4.09, 17.11], [7.09, 6.44, 18.65], [5.07, 5.26, 20.32], [3.05, 4.09, 22.01], [7.09, 6.43, 23.6], [9.11, 2.93, 3.53], [5.06, 0.59, 5.12], [7.08, 1.76, 6.81], [9.12, 2.9, 8.46], [5.08, 0.54, 10.01], [5.02, 2.96, 11.15], [9.18, 3.19, 13.64], [7.18, 1.71, 15.26], [5.07, 0.57, 17.08], [9.12, 2.9, 18.67], [7.1, 1.75, 20.32], [5.07, 0.59, 22.01], [9.12, 2.92, 23.6], [11.14, 6.43, 3.53], [7.08, 4.1, 5.12], [9.11, 5.27, 6.73], [11.16, 6.44, 8.46], [7.14, 4.1, 10.01], [9.08, 5.29, 11.7], [10.94, 6.25, 13.64], [9.12, 5.26, 15.47], [7.11, 4.1, 17.08], [11.16, 6.44, 18.67], [9.12, 5.26, 20.38], [7.09, 4.09, 22.0], [11.14, 6.43, 23.6], [1.01, 0.58, 2.59], [3.03, 1.76, 4.3], [5.05, 2.93, 5.99], [1.0, 0.6, 7.61], [3.03, 1.75, 9.46], [1.02, 0.59, 14.17], [5.08, 2.92, 16.17], [3.03, 1.75, 17.81], [1.03, 0.58, 19.5], [5.07, 2.92, 21.12], [3.04, 1.75, 22.83], [1.01, 0.58, 24.54], [3.04, 4.09, 2.58], [5.06, 5.27, 4.3], [7.07, 6.45, 6.01], [3.02, 4.11, 7.56], [5.07, 5.28, 9.46], [7.07, 6.45, 10.95], [3.09, 4.07, 12.33], [3.06, 4.09, 14.78], [7.08, 6.45, 16.08], [5.07, 5.28, 17.81], [3.04, 4.09, 19.54], [7.09, 6.43, 21.14], [5.07, 5.27, 22.83], [3.04, 4.09, 24.54], [5.06, 0.58, 2.58], [7.09, 1.76, 4.31], [9.11, 2.91, 5.98], [5.06, 0.57, 7.59], [7.1, 1.75, 9.34], [9.1, 2.98, 10.98], [4.95, 0.64, 12.33], [5.13, 0.6, 14.74], [9.15, 2.92, 16.18], [7.12, 1.74, 17.77], [5.07, 0.57, 19.53], [9.12, 2.92, 21.15], [7.1, 1.75, 22.83], [5.06, 0.58, 24.54], [7.09, 4.09, 2.58], [9.11, 5.27, 4.27], [11.15, 6.45, 5.98], [7.1, 4.11, 7.59], [9.1, 5.28, 9.16], [11.09, 6.42, 10.98], [6.99, 4.17, 12.33], [7.12, 4.04, 14.74], [11.16, 6.42, 16.18], [9.13, 5.26, 17.97], [7.11, 4.1, 19.53], [11.15, 6.43, 21.15], [9.12, 5.26, 22.85], [7.09, 4.09, 24.54], [-0.81, 1.65, 12.26]], "top_of_the_easiest_route_A": [[1.01, 0.58, 0.0], [3.04, 1.75, 1.76], [3.04, 1.75, 25.37], [3.04, 4.09, 0.0], [5.06, 5.26, 1.76], [5.06, 5.26, 25.37], [5.06, 0.58, 0.0], [7.09, 1.75, 1.76], [7.09, 1.75, 25.37], [7.09, 4.09, 0.0], [9.11, 5.26, 1.76], [9.11, 5.26, 25.37], [5.06, 2.92, 1.18], [5.06, 2.92, 25.95], [7.09, 6.43, 1.18], [7.09, 6.43, 25.95], [9.11, 2.92, 1.18], [9.11, 2.92, 25.95], [11.14, 6.43, 1.18], [11.14, 6.43, 25.95], [5.07, 2.92, 3.5], [1.02, 0.57, 5.07], [3.04, 1.73, 6.64], [5.08, 2.89, 8.41], [0.9, 0.54, 9.94], [7.1, 8.04, 11.13], [5.36, 3.11, 13.55], [3.03, 1.82, 15.91], [1.0, 0.63, 17.16], [5.07, 2.98, 18.73], [3.03, 1.79, 20.5], [1.0, 0.61, 22.06], [5.07, 2.94, 23.63], [7.09, 6.42, 3.51], [3.04, 4.08, 5.08], [5.07, 5.23, 6.71], [7.11, 6.38, 8.45], [3.09, 3.98, 10.05], [5.13, 5.22, 11.61], [7.08, 6.2, 13.52], [5.04, 5.35, 15.42], [3.03, 4.16, 17.18], [7.08, 6.46, 18.74], [5.06, 5.3, 20.4], [3.03, 4.12, 22.06], [7.09, 6.44, 23.63], [9.11, 2.92, 3.5], [5.07, 0.57, 5.06], [7.1, 1.74, 6.69], [9.12, 2.9, 8.42], [5.18, 0.55, 9.92], [7.04, 1.79, 11.62], [8.81, 3.11, 13.62], [7.08, 1.8, 15.43], [5.07, 0.64, 17.16], [9.1, 2.98, 18.73], [7.08, 1.79, 20.4], [5.06, 0.61, 22.06], [9.11, 2.94, 23.62], [11.14, 6.42, 3.5], [7.09, 4.08, 5.08], [9.12, 5.23, 6.72], [11.14, 6.38, 8.37], [7.09, 4.06, 10.0], [9.06, 5.28, 11.62], [11.14, 6.49, 13.59], [9.12, 5.35, 15.4], [7.08, 4.14, 17.16], [11.13, 6.48, 18.73], [9.11, 5.3, 20.39], [7.08, 4.12, 22.06], [11.14, 6.45, 23.62], [1.01, 0.58, 2.57], [3.04, 1.74, 4.22], [5.07, 2.91, 5.94], [1.02, 0.55, 7.53], [3.03, 1.72, 8.98], [1.0, 0.55, 12.36], [1.06, 0.7, 14.76], [5.09, 3.01, 16.18], [3.03, 1.8, 18.18], [1.01, 0.62, 19.6], [5.07, 2.96, 21.2], [3.04, 1.77, 22.9], [1.01, 0.59, 24.56], [3.04, 4.09, 2.57], [5.07, 5.25, 4.25], [7.1, 6.4, 5.96], [3.05, 4.04, 7.57], [5.03, 5.22, 9.13], [3.03, 4.19, 12.43], [3.03, 4.12, 14.8], [7.08, 6.45, 16.18], [5.05, 5.32, 17.93], [3.03, 4.13, 19.61], [7.08, 6.45, 21.2], [5.06, 5.28, 22.87], [3.04, 4.1, 24.56], [5.07, 0.58, 2.57], [7.09, 1.74, 4.23], [9.12, 2.91, 5.94], [5.06, 0.56, 7.5], [7.11, 1.72, 9.1], [9.26, 2.84, 11.09], [5.07, 0.58, 12.36], [4.98, 0.71, 14.75], [9.07, 3.02, 16.19], [7.08, 1.79, 17.93], [5.05, 0.62, 19.6], [9.09, 2.96, 21.2], [7.08, 1.78, 22.87], [5.06, 0.59, 24.56], [7.09, 4.09, 2.57], [9.12, 5.24, 4.25], [11.15, 6.41, 5.94], [7.1, 4.07, 7.56], [9.19, 5.2, 9.15], [11.14, 6.4, 10.97], [7.12, 4.1, 12.32], [7.08, 4.18, 14.84], [11.13, 6.5, 16.17], [9.11, 5.32, 17.91], [7.08, 4.13, 19.6], [11.13, 6.46, 21.17], [9.11, 5.28, 22.87], [7.09, 4.1, 24.57], [3.02, 1.9, 13.43]]}, "notes_on_the_results": {"doubts": ["For Nb in place of Ni, with one Ni vacancy, at the boundary: its lowest form has an atom on another element's site, and might come apart. Such forms weren't sought systematically, so other cells may have one that was missed. In r²SCAN, at the relaxations' settings, it lies 0.69 eV under the lowest relaxed form with none, from which its barriers would be that much lower. The relaxed hops of its routes don't pass that form, so its barriers assume equilibrium between the forms, and leaving it may take more.", "For Nb in place of Ni, with one Ni vacancy, at the boundary: its route along [1-10] passes a form with an atom on another element's site, and such routes weren't sought systematically.", "For Nb in place of Ni, with one Ni vacancy, at the boundary: its route along [11-2] passes a form with an atom on another element's site, and such routes weren't sought systematically."]}, "run_times": ["search for forms and paths on the learned potential PET-MAD, 2 runs (127 atoms): 43 to 1,286 s each on 16 vCPUs (AMD EPYC, AMD EPYC 9755).", "r²SCAN relaxations of forms, paths and saddles in the DFT code, 7 runs (127 atoms): 10 to 65 s each on one H100.", "force constants on the learned potential PET-MAD, from which DFT's optimiser starts, 5 runs (127 atoms): 33 to 101 s each on 8 vCPUs (AMD EPYC, AMD EPYC 9755, Intel Xeon).", "search for forms and paths on the learned potential PET-MAD, 10 runs (127 atoms): 1 to 395 s each on 8 vCPUs (AMD EPYC, AMD EPYC 9755, Intel Xeon).", "r²SCAN single point, with a search for lower electronic states, in the DFT code, 8 runs (127 atoms): 35 to 62 s each on one H100.", "PBEsol stresses of the perfect crystal, for its lattice, in the DFT code (2 atoms): 5 s on 16 vCPUs (AMD EPYC).", "PBEsol single point, with a search for lower electronic states, in the DFT code, 4 runs (127 atoms): 18 to 22 s each on one H100.", "RPBE stresses of the perfect crystal, for its lattice, in the DFT code (2 atoms): 7 s on 16 vCPUs (AMD EPYC).", "RPBE single point, with a search for lower electronic states, in the DFT code, 5 runs (127 to 128 atoms): 18 to 38 s each on one H100.", "r²SCAN single point, with a search for lower electronic states, in the DFT code, 2 runs (128 atoms): 32 to 71 s each on one H200.", "PBEsol single point, with a search for lower electronic states, in the DFT code, 2 runs (128 atoms): 18 to 24 s each on one H200.", "RPBE single point, with a search for lower electronic states, in the DFT code (128 atoms): 21 s on one H200.", "r²SCAN relaxations of forms, paths and saddles in the DFT code, 4 runs (127 atoms): 305 to 1,101 s each on 8 vCPUs (AMD EPYC 9755)."]}